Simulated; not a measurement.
{"formula": "Fr2Au2S3", "space_group": "C2/c", "property": "relaxed structure and formation energy", "method": {"name": "r²SCAN+rVV10", "program": "dft", "known_error": "On compounds with a large volume per atom in our tests, it missed measured formation enthalpies by 0.06 eV per atom and volumes by 1.7% on average."}, "notes": ["A learned potential took the relaxation's first steps, and DFT finished it. No distortion of lower symmetry was looked for, except any that an order of spins or orbitals brings, so the crystal may be unstable against one.", "The values with spin–orbit coupling rest on a further run, with no atom moved. All the others leave it out.", "The hull is built from a list of measured and predicted phases of these elements, in the same method. Most of those were relaxed by a learned potential and then loosely by DFT, which in a few left the potential's cell as it was.", "A label such as S1 counts that element's sites, in the structure's order.", "The formation energy is relative to bcc Fr (a calculated form, as the solid has never been made), fcc Au and orthorhombic S₈.", "Our list of phases has no other structure of this formula, so none was compared.", "Nearly all the compounds of Fr from which the hull is built are copies of like elements' compounds, so a missing competing phase is likelier than usual.", "Francium has no stable isotope, so this crystal is radioactive.", "The gap in r²SCAN+rVV10 is typically 20 to 30% too narrow, by our tests."], "structure": {"cell": {"a": 9.569, "b": 12.974, "c": 7.114, "beta": 90.27}, "sites": [["Fr", "8f", 0.2311, 0.1001, 0.134], ["Au", "8f", 0.0611, 0.2944, 0.4597], ["S", "4e", 0, 0.4218, 0.25], ["S", "8f", 0.0954, 0.1624, 0.6722]], "relaxed_in": "r²SCAN+rVV10", "before_relaxation": {"source": "a guess, made by putting other elements into another crystal's structure, with its cell estimated from like compounds, by learned potentials and a fit to DFT's volumes", "space_group": "C2/c", "cell": {"a": 9.792, "b": 13.072, "c": 7.35, "beta": 93}, "sites": [["Fr", "8f", 0.2411, 0.1018, 0.1313], ["Au", "8f", 0.0589, 0.2853, 0.4641], ["S", "4e", 0, 0.4121, 0.25], ["S", "8f", 0.0941, 0.1541, 0.679]]}}, "values": {"formation_energy_eV_per_atom": -0.75, "energy_above_hull_meV_per_atom": 0, "band_gap_eV": 2.23, "gap_is_direct": false, "least_direct_gap_eV": 2.25, "density_g_per_cm3": 7.04, "volume_Å3_per_atom": 31.54, "magnetic_order": "none", "formation_energy_with_spin_orbit_eV_per_atom": -0.745, "band_gap_with_spin_orbit_eV": 2.19, "least_direct_gap_with_spin_orbit_eV": 2.21, "dimensions_of_bonding": 3, "is_polar": false, "nearest_neighbours_Å": {"S–S": 2.14, "Au–S": 2.3, "Fr–S": 3.55}, "neighbours": {"Fr": "7 S at 3.55 to 4.13 Å and 4 Au at 3.66 to 3.82 Å [2 more S at 4.66 to 4.80 Å]", "Au": "2 S at 2.30 and 2.31 Å (173° apart)", "S1": "2 Au at 2.30 Å (88° apart) and 4 Fr (2 at 3.55 and 2 at 3.77 Å)", "S2": "1 S at 2.14 Å, 1 Au at 2.31 Å (S–S–Au 103°) and 5 Fr at 3.62 to 4.13 Å"}, "shortest_distances_of_other_pairs_Å": {"Au–Au": 3.2}, "lowest_mixture_of_other_formulas": [{"formula": "Fr4Au6S5", "space_group": "P31m", "share_of_atoms": 0.536, "formation_energy_eV_per_atom": -0.711, "structure_is_by_analogy": true}, {"formula": "Fr2S5", "space_group": "P2_12_12_1", "share_of_atoms": 0.25, "formation_energy_eV_per_atom": -0.735, "structure_is_by_analogy": true}, {"formula": "FrAuS", "space_group": "Cmcm", "share_of_atoms": 0.214, "formation_energy_eV_per_atom": -0.842, "structure_is_by_analogy": true}], "energy_above_that_mixture_meV_per_atom": -4}, "notes_on_the_results": {"notes": ["The relaxed crystal is itself among the listed phases, one built by analogy with a form of Cs₂Au₂Se₃.", "No moments survive from a start with parallel spins.", "The band gap is indirect, from the zone-boundary point k = (0.5, 0.5, −0.5) to a point near k = (0.57, 0.02, −0.44). At their nearest, the two edges' k-points lie 0.24 Å⁻¹ apart. The least direct gap lies at a point near k = (0.54, 0.01, −0.45). Here k is in the reciprocal axes of the conventional cell."]}, "run_times": {"relaxation_and_ground_state": ["The learned potential PET-MAD, first guess at the structure, which DFT may not use (14 atoms): 14 s on 4 vCPUs (AMD EPYC).", "r²SCAN+rVV10 single point, 2 runs (14 atoms): 15 s (3×3×3 k-mesh, spin-polarised) and 20 s (90 k-points) on 16 vCPUs.", "r²SCAN+rVV10 single point (14 atoms, 16 k-points): 40 s on 4 vCPUs (Intel Xeon).", "r²SCAN+rVV10 relaxation (14 atoms, 3×3×3 k-mesh, 9 steps): 2.8 min on 16 vCPUs (Intel Xeon).", "r²SCAN+rVV10 single point with band energies, 3 runs (14 atoms, 24 k-points): from 10 s (bands at 68 k-points) to 33 s (bands at 94 k-points) on 16 vCPUs, summing to 55 s.", "r²SCAN+rVV10+SOC single point with band energies (14 atoms, 16 k-points, bands at 12 k-points): 42 s on 16 vCPUs (AMD EPYC).", "Together these used 83 vCPU-minutes."]}}